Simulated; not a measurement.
{"property": "how strain changes a point defect's energies", "host": "wurtzite GaN", "formula": "GaN", "defect": "a vacancy of Ga paired with an interstitial H", "symbol": "v_Ga–H_i", "method": "Plane-wave PAW DFT, in a supercell of 300 sites with one k-point at Γ, Gaussian smearing of 0.01 eV and no symmetry, at 0 K and without vibrations, dispersion or spin–orbit coupling. Each charge starts from its own lowest site, structure and spin, which a search of many sites, rebonded shapes and random moves had found in r²SCAN and HSE06, without strain and with an older build. HSE06 relaxed the atoms to 0.005 eV/Å without strain, and to 0.01 at each strain of the series. DD-r²SCAN and r²SCAN each moved the atoms again, without strain. Each method has its own lattice and elastic constants, and its cutoff's middle is 510 eV in HSE06, 570 eV in DD-r²SCAN and 570 eV in r²SCAN. DD-r²SCAN is a dielectric-dependent global hybrid on r²SCAN, whose 18.4% of exact exchange is the inverse of r²SCAN's optical permittivity. G₀W₀ gives only the slope of the host's gap, on r²SCAN's orbitals and lattice and among 6×6×2 k-points, and warned that its gap or screening isn't converged. Each relaxed cell was searched for lower electronic states, with an open shell's net spin held. A strained one starts from the unstrained structure and magnetic order, so another form may come lower under strain. Dipoles come from the stress less the perfect supercell's, averaged over the defect's own symmetry. Charged formation energies have Kumagai and Oba's correction, with r²SCAN's static permittivity and its slope in the strain. Their dipoles take the band edge's own slope, in place of the program's estimated offset.", "known_error": "Against measurements, and as a share of their mean size, HSE06 missed the volumes of 12 dopants in Si, Ge, GaAs and diamond by 20% on average, the pressure shifts of 16 levels in Si, Ge, GaAs and InP by 19%, and the traceless dipoles of 6 defects in Si and diamond by 26%, with every clear sign right. Most of those levels' shifts are largely the band's own. No other host was checked, and so no oxide or nitride.", "definitions": "Strain and stress are positive in tension. The conventional cell's a lies along x and its b in the plane of x and y, and tensors are listed as xx, yy, zz, yz, xz and xy. The elastic dipole is minus the formation energy's slope in the strain, with the atoms' chemical potentials fixed. The relaxation volume is that energy's slope in the pressure, where 1 Å³ is 6.24 meV/GPa. It's the crystal's change of volume at a fixed number of sites. An atom's listed neighbours are only its nearest, and may leave out bonds that are over about a tenth longer. So these volumes and the series leave out the new site that a vacancy's atom may take elsewhere, which its formation volume and enthalpy would include. A charged defect's values depend on where its electrons go, and have the Fermi level tied to the valence band's top unless they name the conduction band. Where a strain splits either edge, dipoles and slopes take its mean, while the series takes the highest valence state and the lowest conduction one. Under biaxial strain the crystal is a film on the named plane with a free face, and under uniaxial stress a bar along the named direction with free sides, both by linear elasticity. Slopes are for the printed orientation under each equivalent plane or direction. The series takes at each sign the one that lowers the energy most, as if the defect could turn. Each charge is oriented and turned by itself, so the difference of two charges' printed slopes needn't be a level's. The values hold only for the printed form and its copies under the host's symmetry. Any form on an unlike site or along an unlike bond (basal instead of along c, or the reverse) wasn't strained, though it can lie close in energy and have slopes of the other sign.", "notes": ["At the charge 0: Another spin lay close in the search, so the spin is uncertain.", "By the search it can also take the charge +1, at which it wasn't strained."], "host_crystal": {"space_group": "P6_3mc", "a_b_c_Å": {"HSE06": [3.185, 3.185, 5.178], "DD-r²SCAN": [3.171, 3.171, 5.157], "r²SCAN": [3.184, 3.184, 5.184]}, "volume_per_atom_Å3": {"HSE06": 11.37, "DD-r²SCAN": 11.23, "r²SCAN": 11.38}, "bulk_modulus_GPa": {"HSE06": 199, "DD-r²SCAN": 209, "r²SCAN": 196}, "elastic_constants_in_HSE06_GPa": {"C11": 368, "C12": 134, "C13": 96, "C33": 402, "C44": 101, "C66": 117}, "band_gap_eV": {"HSE06": 3.22, "DD-r²SCAN": 3.81, "r²SCAN": 2.37}, "gap_under_pressure_meV_per_GPa": {"HSE06": 38.6, "DD-r²SCAN": 37.6, "r²SCAN": 35.7, "G₀W₀": 46.2}, "dipole_to_add_per_unit_charge_for_the_conduction_band_in_HSE06_eV": [5.9, 5.9, 11.2, 0.0, 0.0, 0.0]}, "states": [{"charge": 0, "net_spin_μB": 2, "structure_in_HSE06": {"point_group_within_0.04_Å": "m", "in_words": "One H lies between the sites, with 1 N at 1.02 Å. A site of Ga, which in the perfect crystal has 4 neighbours at a mean 1.95 Å, is empty, with 2 N at 1.99 to 2.02 Å and 2 N at 2.20 Å from its middle. The largest moments, in μB, are 0.73 on N, 0.73 on N and 0.12 on N.", "nearest_atoms_Å": ["H 0.42 -0.24 -0.13", "N 1.24 -0.71 -0.53", "N -0.42 0.24 2.12", "N -0.42 2.32 -0.59", "N -2.22 -0.80 -0.59"]}, "Bader_charges_and_volumes_in_HSE06": "H +0.40 e and 3.3 Å³; the perfect host's Ga +1.69 e and 9.1 Å³; the perfect host's N -1.69 e and 13.7 Å³", "elastic_dipole_eV": {"HSE06": [4.3, 3.8, 3.8, 0.0, 0.0, -0.4], "DD-r²SCAN": [4.2, 3.7, 3.8, 0.0, 0.0, -0.4], "r²SCAN": [3.2, 2.2, 2.2, 0.3, -0.5, -0.9]}, "relaxation_volume_Å3": {"HSE06": 3.2, "DD-r²SCAN": 3.0, "r²SCAN": 2.1}, "slopes_of_the_formation_energy": {"meV_per_%_of_biaxial_strain": {"(0 0 1)": {"HSE06": -64, "DD-r²SCAN": -60, "r²SCAN": -44}}, "meV_per_%_of_strain_under_uniaxial_stress": {"[1 0 0], [0 1 0]": {"HSE06": -25, "DD-r²SCAN": -23, "r²SCAN": -22}, "[1 1 0]": {"HSE06": -15, "DD-r²SCAN": -14, "r²SCAN": 0}}}}, {"charge": -1, "net_spin_μB": 1, "structure_in_HSE06": {"point_group_within_0.04_Å": "1", "in_words": "One H lies between the sites, with 1 N at 1.03 Å. A site of Ga, which in the perfect crystal has 4 neighbours at a mean 1.95 Å, is empty, with 3 N at 2.02 to 2.05 Å and 1 N at 2.21 Å from its middle. The largest moments, in μB, are 0.73 on N.", "nearest_atoms_Å": ["H 0.42 -0.21 -0.15", "N 1.23 -0.74 -0.51", "N -0.42 2.15 -0.54", "N -0.42 0.18 2.20", "N -2.23 -0.83 -0.58"]}, "Bader_charges_and_volumes_in_HSE06": "H +0.43 e and 3.0 Å³", "elastic_dipole_eV": {"HSE06": [2.0, 1.5, 5.6, -0.8, 0.1, -0.3], "DD-r²SCAN": [1.7, 1.2, 5.5, -0.9, 0.1, -0.4], "r²SCAN": [0.6, 0.0, 4.8, -0.9, 0.1, -0.7]}, "relaxation_volume_Å3": {"HSE06": 2.5, "DD-r²SCAN": 2.2, "r²SCAN": 1.5}, "relaxation_volume_with_the_Fermi_level_at_the_conduction_band_Å3": {"HSE06": -3.7, "DD-r²SCAN": -3.9, "r²SCAN": -4.2}, "slopes_of_the_formation_energy": {"meV_per_%_of_biaxial_strain": {"(0 0 1)": {"HSE06": -9, "DD-r²SCAN": -2, "r²SCAN": 16}}, "meV_per_%_of_strain_under_uniaxial_stress": {"[1 0 0], [0 1 0]": {"HSE06": -6, "DD-r²SCAN": -4, "r²SCAN": 0}, "[1 1 0]": {"HSE06": 3, "DD-r²SCAN": 5, "r²SCAN": 16}}}}, {"charge": -2, "net_spin_μB": 0, "structure_in_HSE06": {"point_group_within_0.1_Å": "m", "in_words": "One H lies between the sites, with 1 N at 1.03 Å. A site of Ga, which in the perfect crystal has 4 neighbours at a mean 1.95 Å, is empty, with 4 N at 2.01 to 2.11 Å from its middle.", "nearest_atoms_Å": ["H -0.40 -0.23 -0.16", "N -1.24 -0.72 -0.50", "N 0.38 2.21 -0.53", "N 2.10 -0.77 -0.53", "N 0.38 0.22 2.27"]}, "Bader_charges_and_volumes_in_HSE06": "H +0.45 e and 2.8 Å³", "elastic_dipole_eV": {"HSE06": [1.0, 1.9, 6.9, -0.3, -0.6, -0.8], "DD-r²SCAN": [0.6, 1.5, 6.8, -0.3, -0.6, -0.8], "r²SCAN": [-0.4, 0.6, 6.2, -0.3, -0.6, -0.8]}, "relaxation_volume_Å3": {"HSE06": 2.6, "DD-r²SCAN": 2.3, "r²SCAN": 1.7}, "relaxation_volume_with_the_Fermi_level_at_the_conduction_band_Å3": {"HSE06": -9.7, "DD-r²SCAN": -9.8, "r²SCAN": -9.7}, "slopes_of_the_formation_energy": {"meV_per_%_of_biaxial_strain": {"(0 0 1)": {"HSE06": 4, "DD-r²SCAN": 12, "r²SCAN": 27}}, "meV_per_%_of_strain_under_uniaxial_stress": {"[1 0 0], [1 1 0]": {"HSE06": 7, "DD-r²SCAN": 10, "r²SCAN": 15}, "[0 1 0]": {"HSE06": -11, "DD-r²SCAN": -8, "r²SCAN": -3}}}}], "levels": [{"transition": "(0/-1)", "above_the_valence_band_eV": {"HSE06": 1.32, "DD-r²SCAN": 1.6, "r²SCAN": 0.87}, "growth_of_its_distance_from_the_valence_band_meV_per_GPa": {"HSE06": -5, "DD-r²SCAN": -5, "r²SCAN": -4}, "growth_of_its_distance_from_the_conduction_band_meV_per_GPa": {"HSE06": 43, "DD-r²SCAN": 43, "r²SCAN": 39}}, {"transition": "(-1/-2)", "above_the_valence_band_eV": {"HSE06": 1.77, "DD-r²SCAN": 2.07, "r²SCAN": 1.31}, "growth_of_its_distance_from_the_valence_band_meV_per_GPa": {"HSE06": 1, "DD-r²SCAN": 1, "r²SCAN": 2}, "growth_of_its_distance_from_the_conduction_band_meV_per_GPa": {"HSE06": 37, "DD-r²SCAN": 37, "r²SCAN": 34}}], "agreement_of_the_methods": "Each of the defect's volumes and slopes has 3 methods. Of the 16 that aren't close to zero, they differ on the sign of 1 (the biaxial slope for the charge -1 on (0 0 1)), and their range is a median 35% of the largest size. They agree on the order of the charges' volumes.", "series_in_HSE06": {"hydrostatic_pressure": {"volume_change_%": [-1.5, 0.0, 1.5], "pressure_GPa": [3.09, 0.0, -2.88], "band_gap_eV": [3.341, 3.225, 3.11], "charge_0": {"change_in_formation_energy_meV": [52, 0, -68], "mean_distance_from_H_to_its_1_nearest_N_Å": [1.023, 1.024, 1.023], "mean_distance_from_an_empty_site_of_Ga_to_its_neighbours_Å": [2.07, 2.103, 2.134]}, "charge_-1": {"change_in_formation_energy_meV": [37, 0, -54], "mean_distance_from_H_to_its_1_nearest_N_Å": [1.027, 1.027, 1.027], "mean_distance_from_an_empty_site_of_Ga_to_its_neighbours_Å": [2.052, 2.083, 2.115]}, "charge_-2": {"change_in_formation_energy_meV": [39, 0, -56], "mean_distance_from_H_to_its_1_nearest_N_Å": [1.03, 1.03, 1.029], "mean_distance_from_an_empty_site_of_Ga_to_its_neighbours_Å": [2.045, 2.077, 2.109]}, "(0/-1)_above_the_valence_band_eV": [1.303, 1.318, 1.332], "(-1/-2)_above_the_valence_band_eV": [1.775, 1.773, 1.77]}, "biaxial_strain_on_(0 0 1)": {"strain_%": [-2.0, -1.0, 0.0, 1.0, 2.0], "stress_GPa": [-9.77, -4.71, 0.0, 4.37, 8.4], "volume_change_per_unit_strain": 1.52, "band_gap_eV": [3.321, 3.282, 3.225, 3.094, 2.944], "rise_of_the_valence_top_beyond_its_mean_slope_meV": [15, 4, 0, 62, 137], "charge_0": {"change_in_formation_energy_meV": [64, 48, 0, -78, -182], "mean_distance_from_H_to_its_1_nearest_N_Å": [1.022, 1.023, 1.024, 1.024, 1.024], "mean_distance_from_an_empty_site_of_Ga_to_its_neighbours_Å": [2.036, 2.07, 2.103, 2.136, 2.169]}, "charge_-1": {"change_in_formation_energy_meV": [-70, -13, 0, -87, -217], "mean_distance_from_H_to_its_1_nearest_N_Å": [1.028, 1.027, 1.027, 1.027, 1.027], "mean_distance_from_an_empty_site_of_Ga_to_its_neighbours_Å": [2.014, 2.049, 2.083, 2.119, 2.154]}, "charge_-2": {"change_in_formation_energy_meV": [-105, -28, 0, -135, -327], "mean_distance_from_H_to_its_1_nearest_N_Å": [1.031, 1.031, 1.03, 1.029, 1.029], "mean_distance_from_an_empty_site_of_Ga_to_its_neighbours_Å": [2.009, 2.042, 2.077, 2.113, 2.15]}, "(0/-1)_above_the_valence_band_eV": [1.184, 1.257, 1.318, 1.309, 1.283], "(-1/-2)_above_the_valence_band_eV": [1.738, 1.758, 1.773, 1.724, 1.663]}, "uniaxial_stress_along_[1 0 0]_unless_another_is_named": {"strain_%": [-1.0, 0.0, 1.0], "stress_GPa": [-3.15, 0.0, 3.02], "volume_change_per_unit_strain": 0.52, "band_gap_eV": [3.206, 3.225, 3.166], "rise_of_the_valence_top_beyond_its_mean_slope_meV": [39, 0, 36], "charge_0": {"direction": ["[1 1 0]", null, "[1 0 0]"], "change_in_formation_energy_meV": [9, 0, -30], "mean_distance_from_H_to_its_1_nearest_N_Å": [1.023, 1.024, 1.024], "mean_distance_from_an_empty_site_of_Ga_to_its_neighbours_Å": [2.091, 2.103, 2.114]}, "charge_-1": {"direction": ["[1 1 0]", null, "[1 0 0]"], "change_in_formation_energy_meV": [-48, 0, -46], "mean_distance_from_H_to_its_1_nearest_N_Å": [1.027, 1.027, 1.027], "mean_distance_from_an_empty_site_of_Ga_to_its_neighbours_Å": [2.072, 2.083, 2.097]}, "charge_-2": {"direction": ["[1 0 0]", null, "[0 1 0]"], "change_in_formation_energy_meV": [-91, 0, -86], "mean_distance_from_H_to_its_1_nearest_N_Å": [1.03, 1.03, 1.03], "mean_distance_from_an_empty_site_of_Ga_to_its_neighbours_Å": [2.064, 2.077, 2.088]}, "(0/-1)_above_the_valence_band_eV": [1.261, 1.318, 1.302], "(-1/-2)_above_the_valence_band_eV": [1.73, 1.773, 1.733]}}, "run_times": ["HSE06 relaxation and search for lower states of the perfect supercell, in the DFT code (300 atoms): 44 s on one H100.", "HSE06 relaxation and search for lower states, in the DFT code, 3 runs (300 atoms): 53 to 78 s each on one H100.", "HSE06 relaxations and searches for lower states under strain of the perfect supercell, in the DFT code, 5 runs (300 atoms): 83 to 145 s each on one H200.", "HSE06 relaxations and searches for lower states under strain, in the DFT code, 3 runs (300 atoms): 336 to 488 s each on one H100.", "DD-r²SCAN relaxation and search for lower states of the perfect supercell, in the DFT code (300 atoms): 58 s on one H200.", "DD-r²SCAN relaxation and search for lower states, in the DFT code, 3 runs (300 atoms): 67 to 86 s each on one H100.", "r²SCAN relaxation and search for lower states of the perfect supercell, in the DFT code (300 atoms): 103 s on 32 vCPUs (AMD EPYC).", "r²SCAN relaxation and search for lower states, in the DFT code, 3 runs (300 atoms): 111 to 689 s each on 32 vCPUs (AMD EPYC, Intel Xeon)."]}